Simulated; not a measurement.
{"series": "Core-level shifts of the host's atoms around a guest on a site of B next to N on a site of B in bulk hexagonal BN", "what_changes": "the guest and the charge, and with them at times the shape or the kind of site", "about": "These values are gathered from the members' own records, and the series may have further members that aren't given here. A pair of members is compared in the methods that have both. The methods disagree on it if two put it in opposite orders, each by more than any stated margin, and it's otherwise too close to tell if one is within that margin. Signs are counted likewise. A percentage is null where the mean size is within the margin. Agreement between methods doesn't show that they're right.", "quantities": [{"quantity": "the B 1s shift of the defect's own B, or else of the one whose bonds it changes most, or if our count of bonds finds none, of the one within 5.5 Å that has the largest initial-state shift, against its own site in the perfect crystal (or, if it's on none, the mean of the sites), in eV", "methods_and_checks": ["Each is a ΔSCF shift in VASP, with a whole core hole, on r²SCAN's structure in a cell of 168 sites, and is positive for a higher binding energy. A small v is a vacancy. This method missed its lab check: r²SCAN's shifts of hosts' atoms were a mean 56% off those measured for the same bonds at surfaces, at interfaces and in films, mostly too large at charged defects and too small at neutral ones, and its shifts of guests were 89% off. That of Si–H in silicon had the wrong sign, and no metal's line was checked. In our test on one pair of gas molecules, the frozen core of this PAW file for B made the B 1s shift 7% larger than all-electron ΔSCF's in PySCF."], "members": [{"member": "Al_B–N_B(+2)", "note": "The B is on or near a site of its own, 2.5 Å from the nearest part of the defect, and has 3 N at 1.41 to 1.51 Å. It was chosen for its initial-state shift.", "r²SCAN": 2.48, "HSE06": 2.58, "PBEsol": 2.4}, {"member": "Be_B–N_B(+1)", "note": "The B is on or near a site of its own, 2.5 Å from the nearest part of the defect, and has 3 N at 1.42 to 1.51 Å. It was chosen for its initial-state shift.", "r²SCAN": 1.85, "HSE06": 1.93, "PBEsol": 1.78}, {"member": "N_B–Si_B(+1)", "note": "The B is on or near a site of its own, 2.7 Å from the nearest part of the defect, and has 3 N at 1.42 to 1.54 Å. It was chosen for its initial-state shift.", "r²SCAN": 1.5, "HSE06": 1.57, "PBEsol": 1.42}], "agreement": {"margin": 0.1, "all methods": {"on_each_member's_sign": {"agree": 3, "disagree": 0}, "on_each_pair's_order": {"agree": 3, "disagree": 0}}, "HSE06 against r²SCAN": {"on_each_member's_sign": {"agree": 3, "disagree": 0}, "on_each_pair's_order": {"agree": 3, "disagree": 0}, "mean_difference": 0.0833, "mean_absolute_difference_as_percent_of_the_mean_size": 4.3, "mean_absolute_difference_in_changes_between_members_as_percent_of_their_mean_size": 3.1}, "PBEsol against r²SCAN": {"on_each_member's_sign": {"agree": 3, "disagree": 0}, "on_each_pair's_order": {"agree": 3, "disagree": 0}, "mean_difference": -0.0767, "mean_absolute_difference_as_percent_of_the_mean_size": 3.9, "mean_absolute_difference_in_changes_between_members_as_percent_of_their_mean_size": 1.0}}}, {"quantity": "the N 1s shift of any N that is bonded to H, or else of the defect's own N, or else of the one whose bonds it changes most, or if our count of bonds finds none, of the one within 5.5 Å that has the largest initial-state shift, against its own site in the perfect crystal (or, if it's on none, the mean of the sites), in eV", "methods_and_checks": ["Each is a ΔSCF shift in VASP, with a whole core hole, on r²SCAN's structure in a cell of 168 sites, and is positive for a higher binding energy. A small v is a vacancy. This method missed its lab check: r²SCAN's shifts of hosts' atoms were a mean 56% off those measured for the same bonds at surfaces, at interfaces and in films, mostly too large at charged defects and too small at neutral ones, and its shifts of guests were 89% off. That of Si–H in silicon had the wrong sign, and no metal's line was checked."], "members": [{"member": "Al_B–N_B(0)", "note": "The N is part of the defect itself, on no site of N's own or sharing one, and has 3 N at 1.42 to 1.50 Å.", "r²SCAN": 3.3, "HSE06": 3.37, "PBEsol": 3.29}, {"member": "Be_B–N_B(-1)", "note": "The N is part of the defect itself, on no site of N's own or sharing one, and has 3 N at 1.42 to 1.50 Å. Another N shifts the other way, by -2.45 eV in r²SCAN.", "r²SCAN": 2.31, "HSE06": 2.37, "PBEsol": 2.33}, {"member": "C_B–N_B(-1)", "note": "The N is part of the defect itself, on no site of N's own or sharing one, and has 2 N at 1.45 to 1.46 Å.", "r²SCAN": -2.04, "HSE06": -2.15, "PBEsol": -1.82}, {"member": "Mg_B–N_B(-1)", "note": "The N is part of the defect itself, on no site of N's own or sharing one, and has 3 N at 1.39 to 1.52 Å. Another N shifts the other way, by -3.24 eV in r²SCAN.", "r²SCAN": 2.05, "HSE06": 2.11, "PBEsol": 2.07}, {"member": "N_B–Si_B(+1)", "note": "The N is part of the defect itself, on no site of N's own or sharing one, and has 3 N at 1.46 to 1.49 Å.", "r²SCAN": 4.56, "HSE06": 4.65, "PBEsol": 4.51}], "agreement": {"margin": 0.1, "all methods": {"on_each_member's_sign": {"agree": 5, "disagree": 0}, "on_each_pair's_order": {"agree": 10, "disagree": 0}}, "HSE06 against r²SCAN": {"on_each_member's_sign": {"agree": 5, "disagree": 0}, "on_each_pair's_order": {"agree": 10, "disagree": 0}, "mean_difference": 0.034, "mean_absolute_difference_as_percent_of_the_mean_size": 2.7, "mean_absolute_difference_in_changes_between_members_as_percent_of_their_mean_size": 2.8}, "PBEsol against r²SCAN": {"on_each_member's_sign": {"agree": 5, "disagree": 0}, "on_each_pair's_order": {"agree": 10, "disagree": 0}, "mean_difference": 0.04, "mean_absolute_difference_as_percent_of_the_mean_size": 2.2, "mean_absolute_difference_in_changes_between_members_as_percent_of_their_mean_size": 3.9}}}]}